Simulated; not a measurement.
{"series": "Adsorption of AlEt3 on monoclinic ZrO₂(-111)", "what_changes": "how the surface is ended", "about": "These values are gathered from the members' own records, and the series may have further members that aren't given here. A pair of members is compared in the methods that have both. The methods disagree on it if two put it in opposite orders, each by more than any stated margin, and it's otherwise too close to tell if one is within that margin. Signs are counted likewise. A percentage is null where the mean size is within the margin. Agreement between methods doesn't show that they're right.", "quantities": [{"quantity": "adsorption energy, in eV", "methods_and_checks": ["Plane-wave PAW DFT, with one adsorbate in a periodic slab's cell. A learned potential proposed the poses, r²SCAN+rVV10 relaxed the best, and the other functionals took its lowest structure, which they relaxed again on metals and left as it was elsewhere, so another form may be lower in them. Each value is for the lowest structure found in which the adsorbate stays whole, counted from the clean slab and the free adsorbate, and is negative for binding. A member that reacted in every start, or in effect in its lowest structure, is missing. Reactions weren't searched for and no barrier was calculated, so a member with no remark on a lower product may be only metastable too. Members can also differ in their cell, as each one's coverage shows, and unlike surfaces in their slab's thickness and in how fully they're ended."], "members": [{"member": "bare monoclinic ZrO₂(-111)", "note": "0.8 per nm²; Al bonded to the surface's O at 1.79 Å; counted from the monomer, though its vapour can be largely dimers; its class is unchecked against measurements", "r²SCAN+rVV10": -2.63, "rev-vdW-DF2": -2.18, "RPBE-D3": -2.16, "HSE06-D3": -2.82, "ωB97M-V": -2.71}, {"member": "fluorinated monoclinic ZrO₂(-111), with 18.0 F per nm²", "note": "0.8 per nm²; C bonded to the surface's Zr at 2.34 Å, with 1 Al–C bond much stretched, with 3 Zr–F bonds of the slab opened; counted from a metastable form of the clean slab; counted from the monomer, though its vapour can be largely dimers; its class is unchecked against measurements; its own record has a doubt", "r²SCAN+rVV10": -1.28, "rev-vdW-DF2": -0.94, "RPBE-D3": -0.69, "HSE06-D3": -1.4, "ωB97M-V": -1.36}, {"member": "hydroxylated monoclinic ZrO₂(-111), with 4.5 bridging OH per nm²", "note": "0.8 per nm²; Al bonded to the surface's O at 1.87 Å, with 1 Zr–O bond of the slab opened; counted from the monomer, though its vapour can be largely dimers; its class is unchecked against measurements", "r²SCAN+rVV10": -2.24, "rev-vdW-DF2": -1.86, "RPBE-D3": -1.92, "HSE06-D3": -2.46, "ωB97M-V": -2.29}], "agreement": {"margin": 0.05, "all methods": {"on_each_member's_sign": {"agree": 3, "disagree": 0}, "on_each_pair's_order": {"agree": 3, "disagree": 0}}, "rev-vdW-DF2 against r²SCAN+rVV10": {"on_each_member's_sign": {"agree": 3, "disagree": 0}, "on_each_pair's_order": {"agree": 3, "disagree": 0}, "mean_difference": 0.39, "mean_absolute_difference_as_percent_of_the_mean_size": 19.0, "mean_absolute_difference_in_changes_between_members_as_percent_of_their_mean_size": 8.1}, "RPBE-D3 against r²SCAN+rVV10": {"on_each_member's_sign": {"agree": 3, "disagree": 0}, "on_each_pair's_order": {"agree": 3, "disagree": 0}, "mean_difference": 0.46, "mean_absolute_difference_as_percent_of_the_mean_size": 22.4, "mean_absolute_difference_in_changes_between_members_as_percent_of_their_mean_size": 20.0}, "HSE06-D3 against r²SCAN+rVV10": {"on_each_member's_sign": {"agree": 3, "disagree": 0}, "on_each_pair's_order": {"agree": 3, "disagree": 0}, "mean_difference": -0.177, "mean_absolute_difference_as_percent_of_the_mean_size": 8.6, "mean_absolute_difference_in_changes_between_members_as_percent_of_their_mean_size": 7.4}, "ωB97M-V against r²SCAN+rVV10": {"on_each_member's_sign": {"agree": 3, "disagree": 0}, "on_each_pair's_order": {"agree": 3, "disagree": 0}, "mean_difference": -0.07, "mean_absolute_difference_as_percent_of_the_mean_size": 3.4, "mean_absolute_difference_in_changes_between_members_as_percent_of_their_mean_size": 2.2}}}]}